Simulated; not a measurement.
{"material": "Pm-3m RbMnF₃(100) on Im-3 IrP₃(100)", "family": "junctions of semiconductors and insulators", "design": {"substrate": "IrP3", "film": "RbMnF3", "fit": 1}, "method": "One abrupt interface between two stoichiometric slabs in vacuum, at 0 K, with the film strained to the substrate. Indices are on the axes of each space group's standard setting. Each crystal was relaxed beforehand in r²SCAN+rVV10 in VASP. The learned potential PET-MAD ranked its faces and endings, and with D3 chose the arrangement, and but for magnetic metals and some other magnets set the film's thinning and inner displacements and each slab's far face, which DFT holds as they are. r²SCAN+rVV10 in our DFT code (PAW, 480 eV, dipole correction) relaxed up to 6 Å on each side of the interface, and the same atoms of each slab alone, for up to three pairs of endings. The values are those of the pair with the highest work of separation less the cost of its two cuts, which is the potential's less what the bare slabs gain in DFT. Band edges are those of the unstrained bulk crystals in HSE06, plus any spin–orbit shift from r²SCAN in VASP, lined up by the atoms' potentials in each slab's middle, and followed to the interface along any field there.", "check_against_measurements": {"summary": "The valence offsets were compared with published measurements on 103 pairs, whatever face was measured, and the conduction offsets on 40, many of them derived from measured gaps. They were 0.91 and 0.93 eV off (root mean square). Half of the valence offsets were within 0.38 eV, but 19 missed by over 1 eV, and the worst by 3.9 eV. Sorted afterwards, those with a face that is said to be made neutral by a partly filled plane, or with a warning of a field, did no better than predicting no change, and those with a gap of over 6 eV were about 1.2 eV off. The work and the dipole are unchecked. About a fifth of the library was added after this comparison: most of its magnets, ordered alloys and semimetals, every crystal of over 24 atoms, and those with Pr, Nd or a noble gas.", "properties": {"valence offset": {"bar": "missed, with a mean error in a change of 0.92 eV, against a bar of 0.35 and 1.76 for predicting no change", "least_change_taken_as_resolved": "0.95 eV"}, "conduction offset": {"bar": "missed, with a mean error in a change of 0.70 eV, against a bar of 0.35 and 1.42 for predicting no change", "least_change_taken_as_resolved": "0.95 eV"}}}, "known_limit": "Our DFT code often warns that a k-mesh, which is shifted off Γ, lacks the crystal's symmetry. For 107 bulk crystals with that warning, the HSE06 gaps were within 0.1 eV of VASP's. Its effect on the slabs is untested.", "warnings": ["HSE06 can miss a magnet's gap by over 1 eV. It makes those of iron(III)'s and chromium(III)'s oxides too wide, and those of manganese(II)'s compounds too narrow.", "Nothing tests how far the two crystals would react in time, or whether this interface could be grown. Other faces, endings or oxygen contents can give very different values."], "caution": "Some of these results are doubtful; see the notes after them.", "substrate": {"formula": "IrP3", "space_group": "Im-3", "lattice_lengths_A": [8.019, 8.019, 8.019], "face": "(100)", "cells_in_the_ending": 1, "outer_planes_before_relaxing": "P₂, P₄ at 1.1 Å, Ir₄ at 2.0 Å, P₄ at 2.9 Å (the cut goes through a plane of P₄, and leaves it partly filled, with P₂)", "on_the_relaxed_bare_face": "each element's outermost atom lies at a depth of 0.0 Å for P and 1.4 Å for Ir", "hse06_gap_eV": 0.7, "r2scan_rvv10_gap_without_spin_orbit_coupling_eV": 0.28, "spin_orbit_coupling_included": true, "bare_ionisation_energy_eV": 4.96, "bare_electron_affinity_eV": 4.26}, "film": {"formula": "RbMnF3", "space_group": "Pm-3m", "lattice_lengths_A": [4.2, 4.2, 4.2], "face": "(100)", "cells_in_the_ending": 1, "outer_planes_before_relaxing": "Mn₂F₄, Rb₂F₂ at 2.1 Å", "on_the_relaxed_bare_face": "each element's outermost atom lies at a depth of 0.0 Å for F, 0.1 Å for Mn and 2.2 Å for Rb", "space_group_note": "The group is that without the spins. The cell was relaxed in a magnetic order of lower symmetry.", "note": "The lattice lengths are the unstrained crystal's, and the bare levels the strained film's.", "hse06_gap_eV": 5.49, "r2scan_rvv10_gap_without_spin_orbit_coupling_eV": 3.63, "spin_orbit_coupling_included": false, "bare_ionisation_energy_eV": 6.16, "bare_electron_affinity_eV": 0.67}, "fit": "2 cells of RbMnF₃(100) on 1 of IrP₃(100), with [010] along [001], in 64.3 Å² and 196 atoms; the film is strained by −4.5% and −4.5% in the plane and +5.0% along its normal", "values": {"valence_offset_eV": -2.18, "conduction_offset_eV": 2.61, "work_of_separation_J_per_m2": 0.65, "shortest_distance_across_A": 2.44, "interface_dipole_eV": -0.99, "alignment": "straddling (type I), with the lower conduction edge in IrP₃ and the higher valence edge in IrP₃"}, "standard_errors": {"valence_offset_eV": 0.07, "conduction_offset_eV": 0.07, "interface_dipole_eV": 0.07}, "definitions": {"valence_offset_eV": "The film's valence edge less the substrate's.", "conduction_offset_eV": "The film's conduction edge less the substrate's.", "work_of_separation_J_per_m2": "The energy to part the interface into two relaxed slabs, with the film still strained.", "shortest_distance_across_A": "The shortest distance between an atom of the substrate and one of the film.", "interface_dipole_eV": "How far joining raises the film's levels against the substrate's, from where a common vacuum level puts them.", "standard_errors": "Rough allowances for tied endings, a field in a slab, charge in r²SCAN's bands or a semimetal's gap on the k-mesh. They aren't statistical, and leave out the method's own error."}, "search": ["the learned potential PET-MAD, with D3's dispersion, relaxed 32 placings of 2 pairs of endings, and has a work of separation of 0.42 J/m² for this one", "IrP₃ ends, before relaxing and in one cell of its face, in P₂, P₄ at 1.1 Å, Ir₄ at 2.0 Å, P₄ at 2.9 Å (the cut goes through a plane of P₄, and leaves it partly filled, with P₂)", "RbMnF₃ ends, before relaxing and in one cell of its face, in Mn₂F₄, Rb₂F₂ at 2.1 Å", "the potential has no spin, and was given Zn in place of Mn"], "other_endings": ["in the same DFT with RbMnF₃ ending in Rb₂F₂, Mn₂F₄ at 2.1 Å, which ranks 0.17 J/m² behind: valence offset −2.57 eV, conduction offset +2.22 eV, dipole −2.70 eV and work of separation 0.48 J/m², with a bare ionisation energy of 4.83 eV for RbMnF₃ and F–P nearest across (its joined cell's furthest atom, of P, moved 1.27 Å; less sure, for a field in a slab, next to no gap in the joined cell, states deep in a bare slab's gap, a rearranged joined cell and a rearranged bare slab)"], "bonding": "shortest distance across 2.44 Å (Mn–P, the film's atom first); contacts within 1.17 times their covalent radii and 0.7 Å of both atoms' shortest: Mn–P 3.1 per nm² at 2.44–2.46 Å", "magnetism": ["bulk RbMnF₃ is antiferromagnetic, with 4.6 µB on Mn, which came lowest from 4 collinear starts in VASP's r²SCAN before it was relaxed, by 14 meV for each magnetic atom; longer and non-collinear orders weren't tried, and the real crystal's may differ", "in our DFT code's spheres, which differ from VASP's, its magnetic atoms nearest the interface have 3.7 to 4.0 µB on Mn, against 4.0 µB on Mn at the bare face; inside the slab they have 4.1 µB on Mn", "RbMnF₃'s cells are counted as magnetic ones, and its slab's moments needn't cancel", "RbMnF₃'s edges leave out spin–orbit coupling", "with spins started as in the bulk, the joined cell has 0.1 µB, and its parts 0.0"], "moments_of_the_structures_atoms_bohr_magnetons": [0.0, -0.0, -0.0, -0.0, 0.0, -0.0, -0.0, 0.0, -0.0, 0.0, 0.0, -0.0, 0.0, 0.0, -0.0, 0.0, -0.0, 0.0, 0.0, 0.0, 0.0, -0.0, -0.0, 0.0, -0.0, 0.0, 0.0, -0.0, 0.0, 0.0, -0.0, 0.0, -0.0, 0.0, 0.0, 0.0, 0.0, 0.0, 0.0, -0.0, 0.0, -0.0, 0.0, -0.0, 0.0, 0.0, 0.0, -0.0, 0.0, -0.0, 0.0, 0.0, -0.0, 0.0, 0.0, -0.0, 0.0, -0.0, 0.0, -0.0, 0.0, 0.0, 0.0, -0.0, 0.0, -0.0, 0.0, 0.0, -0.0, 0.0, -0.0, 0.0, -0.0, 0.0, 0.0, -0.0, 0.0, 0.0, 0.0, -0.0, 0.0, -0.0, 0.0, 0.0, 0.0, -0.0, 0.01, -0.0, 0.01, -0.0, 0.06, -0.05, 0.0, 0.0, 0.13, -0.12, 0.0, 0.04, 0.0, -0.04, 4.07, 0.0, -0.0, -4.07, -0.0, 0.0, 0.0, 0.0, 0.0, -0.0, 4.07, -0.0, -0.0, -4.07, 0.0, 0.0, 0.0, 0.0, 0.0, -0.0, 4.07, -0.0, -0.0, -4.07, -0.0, 0.0, -0.0, 0.0, -0.0, 0.0, 4.05, 0.0, -0.0, -4.05, 0.0, -0.0, 0.0, -0.01, 0.0, 0.01, 4.04, 0.0, 0.0, -4.03, 0.0, -0.0, 0.0, 0.04, 0.0, -0.04, 4.07, 0.0, -0.0, -4.07, -0.0, 0.0, 0.0, 0.0, 0.0, -0.0, 4.07, -0.0, -0.0, -4.07, 0.0, 0.0, 0.0, 0.0, 0.0, -0.0, 4.07, 0.0, -0.0, -4.07, -0.0, -0.0, -0.0, 0.0, -0.0, 0.0, 4.06, -0.0, 0.0, -4.06, -0.0, 0.0, 0.0, -0.01, 0.0, 0.0, 3.72, -0.0, -0.0, -3.7, -0.0, 0.0], "structure": {"cell_A": [[8.019, 0.0, 0.0], [0.0, 8.019, 0.0], [0.0, 0.0, 57.6]], "symbols": "P P P P P P Ir Ir Ir Ir P P P P P P P P P P P P Ir Ir Ir Ir P P P P P P P P P P P P Ir Ir Ir Ir P P P P P P P P P P P P Ir Ir Ir Ir P P P P P P P P P P P P Ir Ir Ir Ir P P P P P P P P P P P P Ir Ir Ir Ir P P P P P P Rb F Rb F Mn F F Mn F F Rb F Rb F Mn F F Mn F F Rb F Rb F Mn F F Mn F F Rb F Rb F Mn F F Mn F F Rb F Rb F Mn F F Mn F F Rb F Rb F Mn F F Mn F F Rb F Rb F Mn F F Mn F F Rb F Rb F Mn F F Mn F F Rb F Rb F Mn F F Mn F F Rb F Rb F Mn F F Mn F F", "substrate_atoms": 96, "positions_from_the_learned_potential_A": [[8.01, 2.87, 6.63], [8.02, 5.14, 6.63], [2.93, 0.0, 7.3], [5.08, 0.0, 7.3], [4.0, 5.03, 7.55], [4.0, 2.99, 7.54], [1.95, 6.0, 8.07], [6.06, 2.01, 8.07], [6.06, 6.01, 8.07], [1.95, 2.02, 8.07], [8.02, 6.93, 8.9], [8.02, 1.09, 8.9], [1.13, 4.01, 8.94], [6.88, 4.01, 8.94], [2.89, 6.84, 10.01], [5.13, 1.18, 10.01], [5.13, 6.84, 10.01], [2.88, 1.18, 10.01], [6.85, 4.01, 11.16], [1.17, 4.01, 11.16], [0.0, 1.12, 11.23], [0.0, 6.91, 11.23], [6.01, 2.0, 12.03], [2.0, 6.01, 12.03], [2.0, 2.0, 12.03], [6.01, 6.01, 12.03], [4.01, 2.89, 12.87], [4.01, 5.12, 12.87], [5.18, 0.0, 12.92], [2.84, 0.0, 12.92], [6.9, 2.84, 14.04], [1.12, 5.18, 14.04], [1.12, 2.84, 14.04], [6.9, 5.18, 14.04], [2.84, 0.0, 15.15], [5.18, 0.0, 15.15], [4.01, 5.12, 15.2], [4.01, 2.89, 15.2], [2.0, 6.01, 16.04], [6.01, 2.0, 16.04], [6.01, 6.01, 16.04], [2.0, 2.0, 16.04], [0.0, 6.9, 16.88], [0.0, 1.12, 16.88], [1.17, 4.01, 16.93], [6.85, 4.01, 16.93], [2.89, 6.85, 18.05], [5.12, 1.17, 18.05], [5.12, 6.85, 18.05], [2.89, 1.17, 18.05], [6.85, 4.01, 19.16], [1.17, 4.01, 19.16], [0.0, 1.12, 19.21], [0.0, 6.9, 19.21], [6.01, 2.0, 20.05], [2.0, 6.01, 20.05], [2.0, 2.0, 20.05], [6.01, 6.01, 20.05], [4.01, 2.89, 20.89], [4.01, 5.12, 20.89], [5.18, 0.0, 20.94], [2.84, 0.0, 20.94], [6.9, 2.84, 22.06], [1.12, 5.18, 22.06], [1.12, 2.84, 22.06], [6.9, 5.18, 22.06], [2.84, 0.0, 23.17], [5.18, 0.0, 23.17], [4.01, 5.12, 23.22], [4.01, 2.89, 23.22], [2.0, 6.01, 24.06], [6.01, 2.0, 24.06], [6.01, 6.01, 24.06], [2.0, 2.0, 24.06], [8.02, 6.9, 24.86], [0.0, 1.11, 24.86], [1.17, 4.01, 24.93], [6.85, 4.01, 24.94], [2.89, 6.84, 26.08], [5.13, 1.18, 26.08], [5.13, 6.84, 26.08], [2.89, 1.18, 26.08], [6.88, 4.01, 27.16], [1.14, 4.01, 27.16], [0.0, 1.09, 27.19], [8.02, 6.93, 27.19], [6.07, 2.01, 28.02], [1.95, 6.01, 28.03], [1.95, 2.01, 28.02], [6.06, 6.01, 28.02], [4.01, 2.99, 28.55], [4.01, 5.03, 28.56], [5.08, 8.02, 28.78], [2.93, 0.0, 28.79], [0.0, 5.18, 29.48], [0.0, 2.84, 29.48], [6.02, 7.98, 50.97], [4.02, 5.97, 50.96], [2.01, 7.98, 50.97], [4.02, 1.96, 50.96], [4.02, 5.97, 48.92], [2.01, 5.97, 48.92], [4.02, 3.97, 48.92], [4.02, 1.96, 48.92], [6.02, 5.97, 48.92], [4.02, 7.98, 48.92], [2.01, 7.98, 46.82], [4.02, 1.96, 46.83], [6.02, 7.98, 46.82], [4.02, 5.97, 46.83], [4.02, 1.96, 44.75], [6.02, 5.97, 44.75], [4.02, 7.98, 44.75], [4.02, 5.97, 44.75], [2.01, 5.97, 44.75], [4.02, 3.97, 44.75], [6.02, 7.98, 42.55], [4.02, 5.97, 42.55], [2.01, 7.98, 42.55], [4.02, 1.96, 42.55], [4.02, 5.97, 40.34], [2.01, 5.97, 40.34], [4.02, 3.97, 40.34], [4.02, 1.96, 40.34], [6.02, 5.97, 40.34], [4.02, 7.98, 40.34], [2.01, 7.98, 38.14], [4.02, 1.96, 38.14], [6.02, 7.98, 38.14], [4.02, 5.97, 38.14], [4.02, 1.96, 36.08], [6.02, 5.97, 36.06], [4.01, 7.98, 36.07], [4.02, 5.98, 36.08], [2.01, 5.97, 36.06], [4.01, 3.97, 36.08], [6.03, 7.98, 33.9], [4.01, 5.98, 34.02], [2.0, 7.98, 33.91], [4.01, 1.95, 34.02], [4.01, 5.97, 32.0], [2.06, 5.97, 31.89], [4.01, 3.96, 31.84], [4.01, 1.97, 32.0], [5.96, 5.97, 31.89], [4.01, 7.98, 31.82], [2.01, 3.97, 50.97], [0.01, 1.96, 50.96], [6.02, 3.97, 50.97], [0.01, 5.97, 50.96], [0.01, 1.96, 48.92], [6.02, 1.96, 48.92], [0.01, 7.98, 48.92], [0.01, 5.97, 48.92], [2.01, 1.96, 48.92], [0.01, 3.97, 48.92], [6.02, 3.97, 46.82], [0.01, 5.97, 46.83], [2.01, 3.97, 46.82], [0.01, 1.96, 46.83], [0.01, 5.97, 44.75], [2.01, 1.96, 44.75], [0.01, 3.97, 44.75], [0.01, 1.96, 44.75], [6.02, 1.96, 44.75], [0.01, 7.98, 44.75], [2.01, 3.97, 42.55], [0.01, 1.96, 42.55], [6.02, 3.97, 42.55], [0.01, 5.97, 42.55], [0.01, 1.96, 40.34], [6.02, 1.96, 40.34], [0.01, 7.98, 40.34], [0.01, 5.97, 40.34], [2.01, 1.96, 40.34], [0.01, 3.97, 40.34], [6.02, 3.97, 38.14], [0.01, 5.97, 38.14], [2.01, 3.97, 38.14], [0.01, 1.96, 38.14], [0.01, 5.98, 36.04], [2.01, 1.96, 36.06], [0.0, 3.97, 36.04], [0.01, 1.96, 36.04], [6.02, 1.96, 36.06], [0.0, 7.98, 36.06], [2.02, 3.97, 33.95], [0.0, 1.91, 33.95], [6.01, 3.97, 33.95], [0.0, 6.03, 33.95], [0.0, 1.97, 31.84], [5.96, 1.96, 31.88], [8.02, 7.98, 31.76], [0.0, 5.97, 31.85], [2.06, 1.96, 31.88], [8.02, 3.97, 32.16]], "relaxed_positions_A": [[8.01, 2.87, 6.63], [8.02, 5.14, 6.63], [2.93, 0.0, 7.3], [5.08, 0.0, 7.3], [4.0, 5.03, 7.55], [4.0, 2.99, 7.54], [1.95, 6.0, 8.07], [6.06, 2.01, 8.07], [6.06, 6.01, 8.07], [1.95, 2.02, 8.07], [8.02, 6.93, 8.9], [8.02, 1.09, 8.9], [1.13, 4.01, 8.94], [6.88, 4.01, 8.94], [2.89, 6.84, 10.01], [5.13, 1.18, 10.01], [5.13, 6.84, 10.01], [2.88, 1.18, 10.01], [6.85, 4.01, 11.16], [1.17, 4.01, 11.16], [0.0, 1.12, 11.23], [0.0, 6.91, 11.23], [6.01, 2.0, 12.03], [2.0, 6.01, 12.03], [2.0, 2.0, 12.03], [6.01, 6.01, 12.03], [4.01, 2.89, 12.87], [4.01, 5.12, 12.87], [5.18, 0.0, 12.92], [2.84, 0.0, 12.92], [6.9, 2.84, 14.04], [1.12, 5.18, 14.04], [1.12, 2.84, 14.04], [6.9, 5.18, 14.04], [2.84, 0.0, 15.15], [5.18, 0.0, 15.15], [4.01, 5.12, 15.2], [4.01, 2.89, 15.2], [2.0, 6.01, 16.04], [6.01, 2.0, 16.04], [6.01, 6.01, 16.04], [2.0, 2.0, 16.04], [0.0, 6.9, 16.88], [0.0, 1.12, 16.88], [1.17, 4.01, 16.93], [6.85, 4.01, 16.93], [2.89, 6.85, 18.05], [5.12, 1.17, 18.05], [5.12, 6.85, 18.05], [2.89, 1.17, 18.05], [6.85, 4.01, 19.16], [1.17, 4.01, 19.16], [0.0, 1.12, 19.21], [0.0, 6.9, 19.21], [6.01, 2.0, 20.05], [2.0, 6.01, 20.05], [2.0, 2.0, 20.05], [6.01, 6.01, 20.05], [4.01, 2.89, 20.89], [4.01, 5.12, 20.89], [5.18, 0.0, 20.94], [2.84, 0.0, 20.94], [6.9, 2.84, 22.06], [1.12, 5.18, 22.06], [1.12, 2.84, 22.06], [6.9, 5.18, 22.06], [2.84, 0.0, 23.17], [5.18, 0.0, 23.17], [4.01, 5.12, 23.22], [4.01, 2.89, 23.22], [2.0, 6.01, 24.06], [6.01, 2.0, 24.06], [6.01, 6.01, 24.06], [2.0, 2.0, 24.06], [8.02, 6.91, 24.86], [-0.0, 1.11, 24.86], [1.17, 4.01, 24.92], [6.85, 4.01, 24.92], [2.89, 6.84, 26.1], [5.13, 1.17, 26.1], [5.13, 6.84, 26.1], [2.89, 1.17, 26.1], [6.87, 4.01, 27.15], [1.15, 4.01, 27.15], [0.0, 1.1, 27.18], [8.02, 6.92, 27.18], [6.08, 2.02, 28.06], [1.94, 6.0, 28.06], [1.94, 2.02, 28.06], [6.08, 6.0, 28.06], [4.01, 2.98, 28.7], [4.01, 5.05, 28.73], [5.08, 8.02, 28.86], [2.94, 0.0, 28.86], [0.0, 5.18, 29.49], [0.0, 2.83, 29.49], [6.02, 7.97, 51.11], [4.01, 5.97, 51.1], [2.01, 7.98, 51.11], [4.01, 1.96, 51.1], [4.01, 5.97, 49.07], [2.01, 5.97, 49.06], [4.01, 3.97, 49.06], [4.01, 1.96, 49.07], [6.02, 5.97, 49.06], [4.01, 7.98, 49.06], [2.01, 7.98, 46.97], [4.01, 1.96, 46.97], [6.02, 7.98, 46.96], [4.01, 5.97, 46.97], [4.01, 1.96, 44.89], [6.02, 5.97, 44.89], [4.01, 7.98, 44.89], [4.01, 5.97, 44.89], [2.01, 5.97, 44.89], [4.01, 3.97, 44.89], [6.02, 7.98, 42.69], [4.01, 5.97, 42.69], [2.01, 7.98, 42.69], [4.01, 1.96, 42.69], [4.01, 5.97, 40.48], [2.01, 5.97, 40.48], [4.01, 3.97, 40.48], [4.01, 1.96, 40.48], [6.02, 5.97, 40.48], [4.01, 7.98, 40.48], [2.01, 7.98, 38.28], [4.01, 1.96, 38.28], [6.02, 7.98, 38.28], [4.01, 5.97, 38.28], [4.01, 1.96, 36.09], [6.02, 5.97, 36.13], [4.01, 7.98, 36.14], [4.01, 5.98, 36.09], [2.01, 5.97, 36.13], [4.01, 3.97, 36.16], [6.0, 7.98, 33.9], [4.01, 5.98, 33.94], [2.03, 7.98, 33.9], [4.01, 1.96, 33.94], [4.01, 5.95, 31.7], [1.98, 5.95, 31.87], [4.01, 3.96, 31.94], [4.01, 1.97, 31.72], [6.05, 5.95, 31.87], [4.01, 7.97, 31.92], [2.01, 3.96, 51.11], [0.0, 1.96, 51.1], [6.02, 3.97, 51.11], [0.0, 5.97, 51.1], [0.0, 1.96, 49.07], [6.02, 1.96, 49.06], [0.0, 7.98, 49.06], [0.0, 5.97, 49.07], [2.01, 1.96, 49.06], [0.0, 3.97, 49.06], [6.02, 3.97, 46.97], [0.0, 5.97, 46.97], [2.01, 3.97, 46.96], [0.0, 1.96, 46.97], [0.0, 5.97, 44.89], [2.01, 1.96, 44.89], [0.0, 3.97, 44.89], [0.0, 1.96, 44.89], [6.02, 1.96, 44.89], [0.0, 7.98, 44.89], [2.01, 3.97, 42.69], [0.0, 1.96, 42.69], [6.02, 3.97, 42.69], [0.0, 5.97, 42.69], [0.0, 1.96, 40.48], [6.02, 1.96, 40.48], [0.0, 7.98, 40.48], [0.0, 5.97, 40.48], [2.01, 1.96, 40.48], [0.0, 3.97, 40.48], [6.02, 3.97, 38.28], [0.0, 5.97, 38.28], [2.01, 3.97, 38.28], [0.0, 1.96, 38.28], [0.0, 5.98, 36.09], [2.01, 1.96, 36.13], [0.0, 3.97, 36.09], [0.0, 1.96, 36.08], [6.02, 1.96, 36.13], [0.0, 7.98, 36.14], [2.05, 3.97, 33.97], [0.0, 1.87, 33.9], [5.98, 3.97, 33.97], [0.0, 6.07, 33.89], [0.0, 2.0, 31.8], [6.05, 1.98, 31.87], [8.02, 7.98, 31.74], [0.0, 5.95, 31.81], [1.97, 1.98, 31.87], [8.02, 3.97, 32.25]], "largest_force_eV_per_A": 0.053}, "notes_on_the_results": {"warnings": ["Alone, the slab of IrP₃ has states deep in its gap, as a face that isn't fully reconstructed does. Its bare levels, the dipole and the work may therefore be far from a real surface's, and so may the line-up where the crystals hardly bond.", "The slab of RbMnF₃ carries a field, by which its levels are put 0.47 eV higher at the interface than in its middle. The values are less sure for that.", "In the slab of RbMnF₃, the elements' potentials have shifted from the bulk's by amounts that differ by 0.43 eV, and their mean places its edges.", "Alone, the slab of RbMnF₃ has states deep in its gap, as a face that isn't fully reconstructed does. Its bare levels, the dipole and the work may therefore be far from a real surface's, and so may the line-up where the crystals hardly bond.", "The joined cell has next to no gap in r²SCAN, so the offsets depend on how the states there are filled.", "The joined cell has rearranged, moving an atom of P in IrP₃ by 1.3 Å, and another search could end elsewhere.", "Alone, the slab of IrP₃ has rearranged, moving an atom of P by 1.3 Å, much as in the joined cell. Its bare levels are that slab's, and the work is measured against it."]}, "run_times": ["structure search with the learned potential PET-MAD and D3 (196 atoms): 641 s on 16 vCPUs (AMD EPYC).", "r²SCAN+rVV10 potentials and edges of a bulk crystal in our DFT code, 2 runs (10 to 16 atoms): 5 to 14 s each on 16 vCPUs (AMD EPYC, Intel Xeon).", "HSE06 band edges of a bulk crystal in our DFT code, 2 runs (10 to 16 atoms): 12 to 15 s each on 16 vCPUs (AMD EPYC).", "r²SCAN+rVV10 relaxation of a slab in our DFT code, 5 runs (96 to 196 atoms): 118 to 1,998 s each on 16 vCPUs (AMD EPYC).", "r²SCAN+rVV10 single point of a slab in our DFT code, 2 runs (196 atoms): 859 to 1,218 s each on 60 vCPUs (Intel Xeon).", "r²SCAN+rVV10 single point of a slab in our DFT code, 3 runs (96 to 100 atoms): 71 to 248 s each on 16 vCPUs (AMD EPYC)."]}